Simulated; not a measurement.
{"series": "Adsorption of NHx on bare amorphous HfO₂", "what_changes": "the number of H", "about": "These values are gathered from the members' own records, and the series may have further members that aren't given here. A pair of members is compared in the methods that have both. The methods disagree on it if two put it in opposite orders, each by more than any stated margin, and it's otherwise too close to tell if one is within that margin. Signs are counted likewise. A percentage is null where the mean size is within the margin. Agreement between methods doesn't show that they're right.", "quantities": [{"quantity": "adsorption energy, in eV", "methods_and_checks": ["Plane-wave PAW DFT, with one adsorbate in a periodic slab's cell. A learned potential proposed the poses, r²SCAN+rVV10 relaxed the best, and the other functionals took its lowest structure, which they relaxed again on metals and left as it was elsewhere, so another form may be lower in them. Each value is for the lowest structure found in which the adsorbate stays whole, counted from the clean slab and the free adsorbate, and is negative for binding. A member that reacted in every start, or in effect in its lowest structure, is missing. Reactions weren't searched for and no barrier was calculated, so a member with no remark on a lower product may be only metastable too. Members can also differ in their cell, as each one's coverage shows, and unlike surfaces in their slab's thickness and in how fully they're ended."], "members": [{"member": "N", "note": "0.8 per nm²; N bonded to the surface's Hf at 2.20 Å, with 2 Hf–O bonds of the slab opened; its class is unchecked against measurements", "r²SCAN+rVV10": -2.0, "rev-vdW-DF2": -2.3, "RPBE-D3": -2.02, "HSE06-D3": -2.04, "ωB97M-V": -1.86}, {"member": "NH2", "note": "0.8 per nm²; N bonded to the surface's Hf at 2.24 Å; its class is unchecked against measurements", "r²SCAN+rVV10": -1.8, "rev-vdW-DF2": -1.78, "RPBE-D3": -1.6, "HSE06-D3": -1.67, "ωB97M-V": -1.67}, {"member": "NH3", "note": "0.8 per nm²; N bonded to the surface's Hf at 2.31 Å, hydrogen-bonded; its class is unchecked against measurements", "r²SCAN+rVV10": -1.87, "rev-vdW-DF2": -1.72, "RPBE-D3": -1.61, "HSE06-D3": -1.85, "ωB97M-V": -1.89}], "agreement": {"margin": 0.05, "all methods": {"on_each_member's_sign": {"agree": 3, "disagree": 0}, "on_each_pair's_order": {"agree": 1, "disagree": 1, "too_close_to_tell": 1}}, "rev-vdW-DF2 against r²SCAN+rVV10": {"on_each_member's_sign": {"agree": 3, "disagree": 0}, "on_each_pair's_order": {"agree": 2, "disagree": 1}, "mean_difference": -0.0433, "mean_absolute_difference_as_percent_of_the_mean_size": 8.3, "mean_absolute_difference_in_changes_between_members_as_percent_of_their_mean_size": 225.0}, "RPBE-D3 against r²SCAN+rVV10": {"on_each_member's_sign": {"agree": 3, "disagree": 0}, "on_each_pair's_order": {"agree": 2, "disagree": 0, "too_close_to_tell": 1}, "mean_difference": 0.147, "mean_absolute_difference_as_percent_of_the_mean_size": 8.5, "mean_absolute_difference_in_changes_between_members_as_percent_of_their_mean_size": 140.0}, "HSE06-D3 against r²SCAN+rVV10": {"on_each_member's_sign": {"agree": 3, "disagree": 0}, "on_each_pair's_order": {"agree": 3, "disagree": 0}, "mean_difference": 0.0367, "mean_absolute_difference_as_percent_of_the_mean_size": 3.4, "mean_absolute_difference_in_changes_between_members_as_percent_of_their_mean_size": 85.0}, "ωB97M-V against r²SCAN+rVV10": {"on_each_member's_sign": {"agree": 3, "disagree": 0}, "on_each_pair's_order": {"agree": 2, "disagree": 0, "too_close_to_tell": 1}, "mean_difference": 0.0833, "mean_absolute_difference_as_percent_of_the_mean_size": 5.1, "mean_absolute_difference_in_changes_between_members_as_percent_of_their_mean_size": 80.0}}}]}